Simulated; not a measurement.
{"property": "cleavage", "host": "GaAs", "host_structure": "zinc-blende", "plane": "(2 1 0)", "series": ["The cleavage of zinc-blende GaAs", "The cleavage of zinc-blende crystals on (2 1 0)"], "definition": "The work of separation is the energy to part the crystal at a cut, per unit area, and so is the sum of the two new faces' energies. The rigid one moves the two sides apart with no atom relaxed, and the traction is its slope with the opening. The cut is the one with the lowest relaxed work that was found in the plane's own cell, and the lowest work also counts any wider cell that was searched. Griffith's toughness is the stress intensity at which a sharp mode-I crack on this plane releases the lowest work, by anisotropic elasticity in plane strain. It is given as a range over the directions of the crack's front. It leaves out lattice trapping and plastic flow, so a ductile metal's real toughness is far higher. The z axis is the plane's normal, so a slab's upper face is (2 1 0).", "method": "r²SCAN in VASP 6.6.1 (a patched build), on 30 atoms that are 19.0 Å thick, in a cell of 5.67 × 6.94 Å at 66°, with about 12.5 Å of vacuum once they're apart. The learned potential PET-MAD ranked 2 cuts of the plane's own cell, and searched the lowest for other forms, in 116 relaxations from shakes and bursts of heat. r²SCAN then relaxed the starts that are listed, and every value and structure here is DFT's. No atom was added or removed, and a reconstruction of a longer period would be missed. Proposed forms in which a layer peels off were left out, since in a metastable crystal they begin another phase. So were clean faces on which the search's heat or hard shakes had put an atom on another element's site, or sunk one metal below another, which takes diffusion. The slab's middle, with 8 of its atoms, was held as in the crystal. The rest was relaxed on 15 k-points, and the energy is on 45 k-points, with Gaussian smearing of 0.1 eV and, where its faces differ, a dipole correction. A relaxation had that only if the slab has a gap and its two vacuum levels differ by over 1 eV. The closed cell has the same points in the plane, and its cut was opened by lengthening its third vector, with fewer points along that as it opens. All values are from plane waves to 600 eV and the PAW datasets Ga_h and As_d. Stresses were corrected for the basis's Pulay stress. Moments, parallel on each face, were tried on the atoms that lose bonds, in the rigid cut and in any low slab with a gap under 0.6 eV. A magnetic state is given if it's over 4 meV lower, so where moments are just setting in, a traction can be too high by a few per cent of the peak. PBEsol and r²SCAN+rVV10 repeated the key energies, and the traction at r²SCAN's peak, as single points on its structures, strained to their own lattices, but for r²SCAN+rVV10, which is on r²SCAN's. HSE06 repeated the relaxed work on the unstrained structures and 8 k-points, with r²SCAN's change to the finer mesh added. The other functionals had the starting moments of r²SCAN's magnetic states, and tried no others. Bader's charges are from critic2. Neighbours are listed out to 3.00 Å, or to 1.22 times the nearest one's distance if that is more, and gaps are those on the k-mesh. There is no spin–orbit coupling, zero-point motion or temperature.", "known_errors": "On the cases calculated so far, the main method missed its check against published measurements, most of them taken from abstracts or at second hand: Griffith's toughness was off by 31% (0.18 MPa√m) at the median of 37 measured planes of brittle crystals, and too low in 25, and the order was right in 92% of the pairs whose measurements differ by over 30%. The plane of lowest toughness was one that is seen to cleave most readily in 36 of 47 crystals. In a sample of planes, a finer k-mesh or a thicker slab moved the work by under 1%, but by 3% where a face reconstructs deeply. Single points in a second code, our DFT code, on the same structures gave most works within 2%, and all within about 4%. With dispersion a slab still attracts its images: twice the vacuum raised such functionals' works by up to 0.013 J/m², which is 3% of a layered crystal's. A harder search of the wider cells was then added wherever a wider form competes, except in metallic elements, but such a plane may have a still lower one. The traction is that of the cut of the lowest rigid work, and on the learned potential another cut's peak is over 10% lower in 4% of planes.", "doubts": ["Some of these results are doubtful; see the notes after them."], "rigid_work_of_separation_J_per_m2": {"r2SCAN": 3.17, "PBEsol": 3.07, "r2SCAN+rVV10": 3.44}, "relaxed_work_of_separation_J_per_m2": {"r2SCAN": 2.32, "PBEsol": 2.15, "r2SCAN+rVV10": 2.6, "HSE06": 2.32}, "agreement_on_the_relaxed_work": "The methods span 0.45 J/m², or 19% of their mean size.", "peak_traction_GPa": {"r2SCAN": 19.8, "PBEsol": 18.9, "r2SCAN+rVV10": 20.5}, "agreement_on_the_traction": "The methods span 1.6 GPa, or 8% of their mean size.", "opening_at_the_peak_r2SCAN_ang": 0.76, "cut": {"bonds_broken_in_the_cell": "4 Ga–As of 2.46 Å", "outermost_atoms": "1 Ga on the upper face and 1 As on the lower", "gap_between_its_atomic_planes_ang": 0.63, "bonds_broken_per_nm2": 11.1, "rigid_work_per_broken_bond_r2SCAN_eV": 1.78}, "perfect_crystal_r2SCAN": {"space_group": "F-43m (216)", "conventional_cell_to_which_the_indices_refer": {"a_ang": 5.67}, "gap_eV": 0.91, "atoms": [{"element": "As", "neighbours_ang": "4 Ga at 2.455", "bader_charge_e": -0.75}, {"element": "Ga", "neighbours_ang": "4 As at 2.455", "bader_charge_e": 0.75}]}, "rigid_opening_r2SCAN": {"columns": ["opening_ang", "energy_J_per_m2", "traction_GPa", "gap_eV", "largest_moment_muB"], "rows": ["0 | 0.0 | 0.03 | 0.91 | –", "0.15 | 0.066 | 8.36 | 0.82 | –", "0.3 | 0.236 | 14.0 | 0.71 | –", "0.45 | 0.474 | 17.5 | 0.6 | –", "0.6 | 0.751 | 19.3 | 0.49 | –", "0.76 | 1.065 | 19.8 | 0.36 | –", "0.8 | 1.145 | 19.8 | 0.34 | –", "1.05 | 1.627 | 18.5 | 0.19 | –", "1.4 | 2.211 | 14.6 | 0.14 | –", "1.9 | 2.744 | 6.5 | 0.0 | 0.41", "2.6 | 3.01 | 2.19 | 0.0 | 0.42", "3.6 | 3.118 | 0.42 | 0.0 | 0.43", "apart | 3.17 | – | 0.0 | 0.43"]}, "starts_on_the_coarser_mesh_r2SCAN": [{"start": "the rigid cut", "work_J_per_m2": 2.37}, {"start": "the rigid cut", "cut": {"bonds_broken_in_the_cell": "6 Ga–As of 2.46 Å", "outermost_atoms": "1 Ga on the upper face and 1 As on the lower", "shape": "the sides interlock by 0.63 Å"}, "work_J_per_m2": 2.8}, {"start": "the potential's lowest", "work_J_per_m2": 2.34}, {"start": "a trial of moments", "work_J_per_m2": 2.35}, {"start": "a trial of moments", "work_J_per_m2": 2.32, "ended": "as the one given"}, {"start": "a shake of the best", "work_J_per_m2": 2.32}], "relaxed_slab_r2SCAN": {"slab_gap_eV": 0.0, "work_function_eV": {"upper_face": 5.14, "lower_face": 5.04}, "moment_muB_per_cell": 0.48, "outermost_atoms_of_the_upper_face": [{"element": "As", "depth_ang": 0.0, "moved_outwards_ang": 0.23, "moved_sideways_ang": 0.32, "neighbours_ang": "1 Ga at 2.457, 1 Ga at 2.474, 1 Ga at 2.497", "bader_charge_e": -0.6, "moment_muB": 0.0}, {"element": "Ga", "depth_ang": 0.16, "moved_outwards_ang": -0.57, "moved_sideways_ang": 2.33, "neighbours_ang": "1 As at 2.497, 1 Ga at 2.601, 1 As at 2.699, 1 As at 3.033", "bader_charge_e": 0.44, "moment_muB": 0.0}, {"element": "Ga", "depth_ang": 0.97, "moved_outwards_ang": -0.11, "moved_sideways_ang": 0.03, "neighbours_ang": "1 As at 2.443, 1 As at 2.457, 1 As at 2.491, 1 Ga at 2.601", "bader_charge_e": 0.55, "moment_muB": 0.0}, {"element": "As", "depth_ang": 1.34, "moved_outwards_ang": 0.16, "moved_sideways_ang": 0.07, "neighbours_ang": "1 Ga at 2.443, 1 Ga at 2.467, 1 Ga at 2.539, 1 Ga at 2.699", "bader_charge_e": -0.72, "moment_muB": 0.0}, {"element": "Ga", "depth_ang": 1.98, "moved_outwards_ang": 0.15, "moved_sideways_ang": 0.07, "neighbours_ang": "2 As at 2.475, 1 As at 2.513, 1 As at 2.539", "bader_charge_e": 0.71, "moment_muB": 0.0}], "outermost_atoms_of_the_lower_face": [{"element": "As", "depth_ang": 0.0, "moved_outwards_ang": -0.06, "moved_sideways_ang": 0.55, "neighbours_ang": "1 Ga at 2.398, 1 Ga at 2.487", "bader_charge_e": -0.36, "moment_muB": 0.27}, {"element": "Ga", "depth_ang": 0.96, "moved_outwards_ang": -0.39, "moved_sideways_ang": 0.5, "neighbours_ang": "1 As at 2.398, 1 As at 2.475, 1 As at 2.513", "bader_charge_e": 0.6, "moment_muB": 0.01}, {"element": "As", "depth_ang": 1.03, "moved_outwards_ang": 0.17, "moved_sideways_ang": 0.25, "neighbours_ang": "1 Ga at 2.459, 1 Ga at 2.485, 1 Ga at 2.513", "bader_charge_e": -0.55, "moment_muB": 0.0}, {"element": "Ga", "depth_ang": 1.75, "moved_outwards_ang": 0.09, "moved_sideways_ang": 0.09, "neighbours_ang": "3 As at 2.483, 1 As at 2.540", "bader_charge_e": 0.68, "moment_muB": 0.0}, {"element": "As", "depth_ang": 2.44, "moved_outwards_ang": 0.03, "moved_sideways_ang": 0.06, "neighbours_ang": "3 Ga at 2.479, 1 Ga at 2.540", "bader_charge_e": -0.73, "moment_muB": 0.01}], "structure": {"cell_ang": [[5.67, 0.0, 0.0], [2.835, 6.339, 0.0], [0.0, 0.0, 30.9]], "atoms_ang": ["As -1.792 4.845 6.315", "Ga 0.460 -3.614 7.275", "As -1.211 0.499 7.345", "Ga -0.049 -7.531 8.064", "As -1.477 -3.190 8.755", "Ga -0.021 -11.488 9.383", "As -1.385 -6.985 10.077", "Ga -0.024 -15.214 10.661", "As -1.414 -10.774 11.302", "Ga 0.014 -19.008 11.967", "As -1.413 -14.581 12.591", "Ga 0.000 -22.821 13.223", "As -1.418 -18.384 13.857", "Ga 0.000 -26.625 14.491", "As -1.418 -22.187 15.125", "Ga 0.000 -30.428 15.759", "As -1.418 -25.991 16.393", "Ga 0.000 -34.232 17.027", "As -1.418 -29.794 17.661", "Ga -0.022 -38.029 18.329", "As -1.417 -33.583 18.916", "Ga 0.056 -41.863 19.535", "As -1.395 -37.412 20.283", "Ga -0.079 -45.617 20.876", "As -1.434 -41.214 21.348", "Ga -0.013 -49.373 22.254", "As -1.353 -44.984 22.892", "Ga 0.025 -53.249 23.262", "As -1.245 -48.538 24.230", "Ga 0.400 -59.345 24.070"]}}, "notes_on_the_results": {"doubts": ["From either of two starts, a single point for PBEsol's value kept under half the moments of the state that it repeats, so it may be another magnetic state's.", "The cut's two faces differ, and charge or a field can pass between them through so thin a slab. The work may then depend on its thickness. The rigid cut has no gap, as is usual for a polar cut, whose work may be much lower with a stepped cut in a larger cell than was searched.", "r²SCAN gave no result in the wider cells, so a reconstruction may have been missed. Our computing time ended before its runs did.", "A form in a wider cell had already reached a work about 15% lower, on the coarser mesh. So the relaxed work isn't this plane's lowest, and no toughness is given."]}, "run_times": ["r²SCAN relaxation of the crystal, in VASP (2 atoms): 220 s on 16 vCPUs (AMD EPYC).", "a search of cuts and their faces on the learned potential PET-MAD (30 atoms): 455 s on 16 vCPUs (AMD EPYC).", "r²SCAN relaxation of a slab, in VASP, 7 runs (30 atoms): 2,521 to 31,000 s each on 16 vCPUs (AMD EPYC, Intel Xeon).", "r²SCAN trial of moments, in VASP, 2 runs (30 atoms): 7,027 to 8,549 s each on 16 vCPUs (AMD EPYC, Intel Xeon).", "r²SCAN relaxation of a slab, from a shake, in VASP (30 atoms): 7,303 s on 16 vCPUs (AMD EPYC).", "r²SCAN single point of a slab, in VASP, 5 runs (30 atoms): 2,781 to 23,687 s each on 16 vCPUs (AMD EPYC, Intel Xeon).", "r²SCAN single point of the closed cell, in VASP, 2 runs (30 atoms): 207 to 2,534 s each on 16 vCPUs (AMD EPYC).", "r²SCAN single point of a partly opened cut, in VASP, 11 runs (30 atoms): 2,942 to 14,991 s each on 16 vCPUs (AMD EPYC, Intel Xeon).", "PBEsol relaxation of the crystal, in VASP (2 atoms): 32 s on 16 vCPUs (AMD EPYC).", "PBEsol single point of the closed cell, in VASP (30 atoms): 733 s on 16 vCPUs (Intel Xeon).", "PBEsol single point of a slab, in VASP, 4 runs (30 atoms): 4,108 to 5,107 s each on 16 vCPUs (Intel Xeon).", "PBEsol single point of a partly opened cut, in VASP (30 atoms): 1,121 s on 16 vCPUs (Intel Xeon).", "r²SCAN+rVV10 single point of the closed cell, in VASP (30 atoms): 1,850 s on 16 vCPUs (Intel Xeon).", "r²SCAN+rVV10 single point of a slab, in VASP, 3 runs (30 atoms): 7,572 to 26,642 s each on 16 vCPUs (AMD EPYC, Intel Xeon).", "r²SCAN+rVV10 single point of a partly opened cut, in VASP (30 atoms): 8,096 s on 16 vCPUs (AMD EPYC).", "HSE06 single point of the closed cell, in VASP (30 atoms): 5,480 s on 32 vCPUs (AMD EPYC).", "HSE06 single point of a slab, in VASP (30 atoms): 34,156 s on 32 vCPUs (Intel Xeon).", "a search of faces in a wider cell on the learned potential PET-MAD, 9 runs (60 atoms): 1,487 to 5,583 s each on 16 vCPUs (AMD EPYC).", "r²SCAN relaxation of a slab, in VASP, 12 runs (60 atoms): 11,586 to 23,690 s each on 32 vCPUs (AMD EPYC, Intel Xeon).", "r²SCAN trial of moments, in VASP (60 atoms): 8,277 s on 32 vCPUs (AMD EPYC).", "a relaxation, in VASP, with no result as it passed its time limit: 36,004 s on 32 vCPUs (AMD EPYC).", "r²SCAN phonons and stiffness of the unstrained crystal, in VASP (32 atoms): 3,883 s on 32 vCPUs (AMD EPYC)."]}